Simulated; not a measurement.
{"material": "P6₃/mmc Co(0001) on Fm-3m MgO(100)", "family": "metals on semiconductors and insulators", "design": {"substrate": "MgO", "film": "Co", "fit": 1}, "method": "One abrupt interface between two stoichiometric slabs in vacuum, at 0 K, with the film strained to the substrate. Each crystal was relaxed beforehand in r²SCAN+rVV10 in VASP. The learned potential PET-MAD ranked its faces and endings, and with D3 chose the arrangement, and but for a ferromagnet set the film's thinning and inner displacements and each slab's far face, which DFT holds as they are. r²SCAN+rVV10 in our DFT code (PAW, 480 eV, dipole correction) relaxed up to 6 Å on each side of the interface, and the same atoms of each slab alone, for up to three pairs of endings. The values are those of the pair with the highest work of separation less what its two cuts cost in the potential. Band edges are those of the unstrained bulk crystals in HSE06, plus any spin–orbit shift from r²SCAN in VASP, lined up by the atoms' potentials in each slab's middle, and followed to the interface along any field there.", "check_against_measurements": {"summary": "The barriers were compared with published measurements on 249 pairs, whatever face was measured and with a pair's two barriers related by its measured gap, and were 0.45 eV off for electrons and 0.53 for holes (root mean square), with the largest misses on wide gaps. Their differences between two substrates under one metal beat predicting none, though for electrons only narrowly without the gaps of over 5 eV, but those between two metals on one substrate didn't: they were 0.44 eV off against 0.38, though 70% of those measured at 0.2 eV or more had the right sign. The works were compared with those of 62 pairs, mostly from liquid drops on ceramics or glass and then raised by 28% (the median by which the solid metals' calculated surface energies exceed their liquids' measured surface tensions), and were 0.76 J/m² too high on average, most of all on nitrides, SiC and diamond, and their differences were worse than predicting none (1.04 against 0.54 J/m²). The dipole is unchecked. Where two metals' barriers were calculated to differ by 0.65 eV or more, the measured difference was typically a third of that, so a ranking of metals is the calculation's, and may not hold in real contacts. The 25 electron barriers that were calculated at 0.6 eV or less, with 1.5 eV or more for holes, were 0.5 eV too low on average. About a fifth of the library was added after this comparison: most of its magnets, ordered alloys and semimetals, every crystal of over 24 atoms, and those with Pr, Nd or a noble gas. Eleven electron barriers with those metals, seven of them Cr's, were then 0.77 eV off, or 0.43 without Cr on BN, which was 2.2 eV too low. Three more were stopped unfinished.", "properties": {"electron barrier": {"bar": "missed, with an error in a change of substrate of 0.63 eV, against a bar of 0.40 and 1.31 for predicting no change", "least_change_taken_as_resolved": "0.65 eV"}, "hole barrier": {"bar": "missed, with an error in a change of substrate of 0.80 eV, against a bar of 0.40 and 1.71 for predicting no change", "least_change_taken_as_resolved": "0.8 eV"}}, "failed": {"a barrier's change between two metals on one substrate": "an error of 0.44 eV, against a bar of 0.40 and 0.38 for predicting no change", "work of separation": "an error in a change of 1.04 J/m², against a bar of 0.45 and 0.54 for predicting no change"}}, "known_limit": "Against measurements of liquid metals on crystals with a gap, this method's works of separation did worse than predicting no change. They are those of ideal, clean faces, and can be many times the measured ones, above all on diamond, SiC and nitrides. Our DFT code often warns that a k-mesh, which is shifted off Γ, lacks the crystal's symmetry. For 107 bulk crystals with that warning, the HSE06 gaps were within 0.1 eV of VASP's. Its effect on the slabs is untested.", "warnings": ["Nothing tests whether the two crystals would react, or whether this interface could be grown. Other faces, endings or oxygen contents can give very different values."], "substrate": {"formula": "MgO", "space_group": "Fm-3m", "lattice_lengths_A": [4.185, 4.185, 4.185], "face": "(100)", "cells_in_the_ending": 1, "outer_planes_before_relaxing": "MgO, MgO at 2.1 Å", "hse06_gap_eV": 6.69, "spin_orbit_coupling_included": false, "bare_ionisation_energy_eV": 6.3, "bare_electron_affinity_eV": -0.39}, "film": {"formula": "Co", "space_group": "P6_3/mmc", "lattice_lengths_A": [2.466, 2.466, 4.003], "face": "(0001)", "cells_in_the_ending": 1, "outer_planes_before_relaxing": "Co, Co at 2.0 Å", "bare_work_function_eV": 5.08}, "fit": "5 cells of Co(0001) on 3 of MgO(100), with [1-100] along [001], in 26.3 Å² and 84 atoms; the film is strained by +1.8% and −2.0% in the plane and +0.1% along its normal", "values": {"electron_barrier_eV": 3.56, "hole_barrier_eV": 3.13, "work_of_separation_J_per_m2": 0.91, "shortest_distance_across_A": 2.3, "interface_dipole_eV": 1.9}, "standard_errors": {}, "definitions": {"electron_barrier_eV": "The substrate's conduction edge less the Fermi level.", "hole_barrier_eV": "The Fermi level less the substrate's valence edge.", "work_of_separation_J_per_m2": "The energy to part the interface into two relaxed slabs, with the film still strained.", "shortest_distance_across_A": "The shortest distance between an atom of the substrate and one of the film.", "interface_dipole_eV": "How far joining raises the film's levels against the substrate's, from where a common vacuum level puts them."}, "search": ["the learned potential PET-MAD, with D3's dispersion, relaxed 32 placings, and has a work of separation of 1.23 J/m² for this one", "MgO ends, before relaxing and in one cell of its face, in MgO, MgO at 2.1 Å", "Co ends, before relaxing and in one cell of its face, in Co, Co at 2.0 Å", "the potential has no spin, and was given Ni in place of Co", "in the search, ferromagnetic Co kept its bulk's structure throughout"], "other_endings": [], "bonding": "shortest distance across 2.30 Å (Co–O, the film's atom first); contacts within 1.17 times their covalent radii and 0.7 Å of both atoms' shortest: Co–Mg 19.0 per nm² at 2.80–2.94 Å", "structure": {"cell_A": [[2.959, 2.959, 0.0], [-5.918, 2.959, 0.0], [0.0, 0.0, 43.2]], "symbols": "Mg O Mg O Mg O Mg O Mg O Mg O Mg O Mg O Mg O Mg O Mg O Mg O Mg O Mg O Mg O Mg O Mg O Mg O Mg O Mg O Mg O Mg O Mg O Mg O Mg O Mg O Mg O Co Co Co Co Co Co Co Co Co Co Co Co Co Co Co Co Co Co Co Co Co Co Co Co Co Co Co Co Co Co", "substrate_atoms": 54, "positions_from_the_learned_potential_A": [[-2.96, 2.96, 6.9], [-1.48, 4.44, 6.88], [-1.48, 4.44, 8.99], [-2.96, 2.96, 9.01], [-2.96, 2.96, 11.08], [-1.48, 4.44, 11.1], [-1.48, 4.44, 13.18], [-2.96, 5.92, 13.18], [-2.96, 2.96, 15.27], [-1.48, 4.44, 15.27], [-1.48, 4.44, 17.37], [-0.0, 2.96, 17.37], [-2.96, 2.96, 19.48], [-1.48, 4.44, 19.44], [-1.48, 4.43, 21.57], [-2.96, 2.96, 21.53], [-2.96, 2.95, 23.69], [-1.47, 4.43, 23.62], [2.96, 2.96, 6.9], [1.48, 1.48, 6.88], [1.48, 1.48, 8.99], [2.96, 2.96, 9.01], [2.96, 2.96, 11.08], [1.48, 1.48, 11.1], [1.48, 1.48, 13.18], [0.0, 2.96, 13.18], [0.0, 0.0, 15.27], [1.48, 1.48, 15.27], [1.48, 1.48, 17.37], [-2.96, 2.96, 17.37], [2.96, 2.96, 19.48], [-4.44, 4.44, 19.44], [1.48, 1.48, 21.57], [0.0, 0.0, 21.53], [2.95, 2.95, 23.69], [1.48, 1.48, 23.62], [-0.0, 2.96, 6.9], [-1.48, 1.48, 6.88], [-1.48, 1.48, 8.99], [-0.0, 2.96, 9.01], [-0.0, 2.96, 11.08], [-1.48, 1.48, 11.1], [-1.48, 1.48, 13.18], [-2.96, 2.96, 13.18], [0.0, 2.96, 15.27], [-1.48, 1.48, 15.27], [-1.48, 1.48, 17.37], [-2.96, 5.92, 17.37], [0.0, 2.96, 19.48], [-1.48, 1.48, 19.44], [-1.48, 1.48, 21.58], [0.0, 2.96, 21.53], [0.0, 2.96, 23.72], [-1.47, 1.48, 23.65], [0.3, 1.4, 36.32], [-1.08, 1.79, 34.31], [0.3, 1.4, 32.31], [-1.08, 1.79, 30.31], [0.3, 1.4, 28.3], [-1.08, 1.79, 26.3], [-1.47, 3.17, 36.32], [-2.85, 3.57, 34.31], [-1.47, 3.17, 32.31], [-2.85, 3.57, 30.31], [-1.47, 3.17, 28.3], [-2.85, 3.57, 26.3], [0.9, 3.76, 36.32], [-0.48, 4.16, 34.31], [0.9, 3.76, 32.31], [-0.48, 4.16, 30.31], [0.9, 3.76, 28.3], [-0.48, 4.16, 26.3], [-3.25, 4.95, 36.32], [1.29, 2.38, 34.31], [-3.25, 4.95, 32.31], [1.29, 2.38, 30.31], [-3.25, 4.95, 28.3], [1.29, 2.38, 26.3], [-3.84, 2.58, 36.32], [-5.22, 2.97, 34.31], [-3.84, 2.58, 32.31], [-5.22, 2.97, 30.31], [-3.84, 2.58, 28.3], [-5.22, 2.97, 26.3]], "relaxed_positions_A": [[-2.96, 2.96, 6.9], [-1.48, 4.44, 6.88], [-1.48, 4.44, 8.99], [-2.96, 2.96, 9.01], [-2.96, 2.96, 11.08], [-1.48, 4.44, 11.1], [-1.48, 4.44, 13.18], [-2.96, 5.92, 13.18], [-2.96, 2.96, 15.27], [-1.48, 4.44, 15.27], [-1.48, 4.44, 17.37], [0.0, 2.96, 17.37], [-2.95, 2.97, 19.47], [-1.47, 4.45, 19.47], [-1.45, 4.46, 21.58], [-2.93, 2.98, 21.58], [-2.93, 3.0, 23.7], [-1.43, 4.47, 23.66], [2.96, 2.96, 6.9], [1.48, 1.48, 6.88], [1.48, 1.48, 8.99], [2.96, 2.96, 9.01], [2.96, 2.96, 11.08], [1.48, 1.48, 11.1], [1.48, 1.48, 13.18], [0.0, 2.96, 13.18], [0.0, 0.0, 15.27], [1.48, 1.48, 15.27], [1.48, 1.48, 17.37], [-2.96, 2.96, 17.37], [2.97, 2.97, 19.47], [-4.43, 4.45, 19.47], [1.5, 1.5, 21.58], [0.02, 0.03, 21.58], [3.0, 2.99, 23.7], [1.51, 1.53, 23.67], [-0.0, 2.96, 6.9], [-1.48, 1.48, 6.88], [-1.48, 1.48, 8.99], [-0.0, 2.96, 9.01], [-0.0, 2.96, 11.08], [-1.48, 1.48, 11.1], [-1.48, 1.48, 13.18], [-2.96, 2.96, 13.18], [0.0, 2.96, 15.27], [-1.48, 1.48, 15.27], [-1.48, 1.48, 17.37], [-2.96, 5.92, 17.37], [0.01, 2.97, 19.47], [-1.47, 1.49, 19.47], [-1.45, 1.51, 21.58], [0.03, 2.99, 21.58], [0.04, 3.0, 23.69], [-1.43, 1.53, 23.73], [0.28, 1.37, 36.26], [-1.11, 1.77, 34.26], [0.28, 1.37, 32.25], [-1.08, 1.78, 30.29], [0.19, 1.35, 28.21], [-1.18, 1.7, 26.02], [-1.5, 3.15, 36.26], [-2.88, 3.54, 34.26], [-1.5, 3.15, 32.25], [-2.83, 3.58, 30.3], [-1.52, 3.06, 28.22], [-2.92, 3.51, 26.45], [0.87, 3.74, 36.26], [-0.51, 4.13, 34.26], [0.87, 3.74, 32.25], [-0.47, 4.15, 30.28], [0.84, 3.7, 28.14], [-0.6, 4.12, 26.29], [-3.28, 4.92, 36.26], [1.26, 2.36, 34.26], [-3.28, 4.92, 32.25], [1.28, 2.39, 30.28], [-3.35, 4.87, 28.3], [1.25, 2.25, 26.25], [-3.87, 2.56, 36.26], [-5.25, 2.95, 34.26], [-3.87, 2.56, 32.25], [-5.21, 2.99, 30.29], [-3.92, 2.48, 28.31], [-5.27, 2.9, 26.43]], "largest_force_eV_per_A": 0.062}, "run_times": ["structure search with the learned potential PET-MAD and D3 (84 atoms): 69 s on 16 vCPUs (Intel Xeon).", "r²SCAN+rVV10 potentials and edges of a bulk crystal in our DFT code (2 atoms): 6 s on 16 vCPUs (Intel Xeon).", "HSE06 band edges of a bulk crystal in our DFT code (2 atoms): 4 s on 16 vCPUs (AMD EPYC).", "r²SCAN+rVV10 relaxation of a slab in our DFT code, 3 runs (30 to 84 atoms): 68 to 678 s each on 16 vCPUs (AMD EPYC, Intel Xeon).", "r²SCAN+rVV10 single point of a slab in our DFT code, 3 runs (30 to 84 atoms): 35 to 532 s each on 16 vCPUs (AMD EPYC, Intel Xeon)."]}